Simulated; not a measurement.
{"formula": "Fr3P2Cl9", "space_group": "P-3m1", "property": "effective masses", "method": {"name": "r²SCAN+rVV10 without spin–orbit coupling or phonons, as the bare bands' conductivity masses, averaged over each edge's carriers at 300 K", "program": "The DFT code and BoltzTraP2 26.3.1", "known_error": "In our tests against HSE06 with spin–orbit coupling, r²SCAN's mean masses were 8% off for the electrons of 12 semiconductors and 13% off for the holes of nine, which were mostly too light."}, "notes": ["A carrier's mass is the harmonic mean over directions.", "The distance to the next band is the least at one k-point, among the states within 0.1 eV of the edge.", "Coordinates of k are in the reciprocal axes of the conventional cell.", "The remaining notes are on the crystal's structure and ground state.", "Nearly all the compounds of Fr from which the hull is built are copies of like elements' compounds, so a missing competing phase is likelier than usual.", "The gap of a halide in r²SCAN+rVV10 is typically 25 to 35% too narrow, by our tests."], "values": {"electron_mass_mₑ": 0.66, "electron_masses_by_direction_mₑ": {"in the ab plane": 0.69, "along c": 0.61}, "electron_density_of_states_mass_mₑ": 2.2, "effective_density_of_conduction_states_at_300_K_per_cm3": 8.1e+19, "conduction_bottom_at": "near k = (0, 0.23, 0.37)", "distance_to_the_next_conduction_band_eV": 0.08, "hole_mass_mₑ": 1.0, "hole_masses_by_direction_mₑ": {"in the ab plane": 1.3, "along c": 0.7}, "hole_density_of_states_mass_mₑ": 1.1, "effective_density_of_valence_states_at_300_K_per_cm3": 2.7e+19, "valence_top_at": "Γ", "distance_to_the_next_valence_band_eV": 1.35}, "structure": {"cell": {"a": 7.374, "c": 8.892}, "sites": [["Fr", "1a", 0, 0, 0], ["Fr", "2d", "1/3", "2/3", 0.3158], ["P", "2d", "1/3", "2/3", 0.8121], ["Cl", "3e", 0.5, 0, 0], ["Cl", "6i", 0.1872, 0.8128, 0.6766]], "relaxed_in": "r²SCAN+rVV10", "starting_structure": "a guess, made by putting other elements into another crystal's structure, with its cell estimated from like compounds, by learned potentials and a fit to DFT's volumes"}, "ground_state": {"method": "r²SCAN+rVV10", "program": "dft", "energy_above_hull_meV_per_atom": 0, "magnetic_order": "none"}, "run_times": {"this_property": ["r²SCAN+rVV10 single point with band energies, 5 runs (14 atoms, 3×3×3 k-mesh): from 12 s (bands at 24 k-points) to 62 s (bands at 320 k-points) on 16 vCPUs (Intel Xeon), summing to 3.1 min.", "r²SCAN+rVV10 single point with band energies, 2 runs (14 atoms, 3×3×3 k-mesh): 31 s (bands at 1 k-point) and 40 s (bands at 10 k-points) on 4 vCPUs (Intel Xeon).", "BoltzTraP2, band interpolation and Boltzmann transport (14 atoms, 4 bands, 394 irreducible k-points): 8 s on 4 vCPUs (AMD EPYC).", "Together these used 55 vCPU-minutes."]}}